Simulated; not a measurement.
{"formula": "GdBi3V4O16", "space_group": "C222", "property": "orbital make-up of the electronic states", "method": {"name": "r²SCAN, with Löwdin's projections of the states", "program": "our DFT code", "known_error": "In our tests on 61 crystals, our DFT code and VASP agreed within 0.05 eV on a centre and 1 point on a share nine times in ten, but another choice of orbitals often changes a share by 10 to 60% of itself, and typically moves a centre by 0.1 eV, or by 0.3 for an early metal's d and 0.7 for a metal's p."}, "notes": ["Our DFT code projects the states on free atoms' orbitals, made orthogonal by Löwdin's method, and our own script averages over energy, so counts and shares are approximate.", "A shell's centre is the mean energy of the middle 80% of its filled states, over all its element's atoms, and its marks are the means around their 10% and 90% points. Its count includes its share of the bonds, so a formally empty shell has one too.", "What a shell has below the lowest energy that is counted, as in the 2s bands of N, O and F, is left out, so its count can be short.", "r²SCAN puts Gd's filled 4f states about 3 eV too high, and its empty ones too low.", "Energies are from the valence-band top, and states are counted down to −12 eV, or −17 for Bi 6s. A shell may have gaps between its marks, so its centre is a mean and needn't be a level. Weight in a distant band can pull a mark far out, and the centre too.", "The shares of the highest filled and the lowest empty state are means over any states that are degenerate with them. Those within 0.3 eV can differ, since a flatter band nearby can outweigh that state.", "The rest of the states lies in shells that aren't named, such as most elements' outer s, or in no orbital, as between the atoms. Most metals' empty p shells aren't projected on, so their neighbours' counts and shares take in part of that weight.", "The d shell of Gd is wide enough to take in part of the neighbours' states, so its weight in the filled states can be too high.", "These states are calculated without spin–orbit coupling, which would split Bi 6p and Gd 4f.", "The remaining notes are on the crystal's structure and ground state.", "With spin–orbit coupling a gap in r²SCAN is usually too narrow, so it needn't be nearer the real one than the gap without.", "r²SCAN can choose the wrong magnetic order, or give one to a crystal that really has none."], "caution": "The crystal's structure or ground state is in some doubt; see the notes after the results.", "values": {"filled_shells": {"Gd 5d": {"electrons_per_atom": 1.1, "centre_eV": -2.92, "lower_mark_eV": -4.4, "upper_mark_eV": -1.4}, "Gd 4f": {"electrons_per_atom": 7.1, "centre_eV": -2.48, "lower_mark_eV": -3.0, "upper_mark_eV": -1.9}, "Bi 6s": {"electrons_per_atom": 1.8, "centre_eV": -7.56, "lower_mark_eV": -9.5, "upper_mark_eV": -0.6}, "Bi 6p": {"electrons_per_atom": 1.1, "centre_eV": -4.08, "lower_mark_eV": -4.8, "upper_mark_eV": -2.1}, "V 3d": {"electrons_per_atom": 2.9, "centre_eV": -3.3, "lower_mark_eV": -4.6, "upper_mark_eV": -1.8}, "O 2p": {"electrons_per_atom": 4.8, "centre_eV": -2.35, "lower_mark_eV": -4.3, "upper_mark_eV": -0.8}}, "shares_within_0.3_eV_of_the_valence_band_top_percent": {"O 2p": 72, "Bi 6s": 18, "V 3d": 5, "the rest": 3}, "shares_within_0.3_eV_of_the_conduction_band_bottom_percent": {"V 3d": 69, "O 2p": 13, "Bi 6p": 13, "Gd 5d": 2, "the rest": 3}, "shares_of_the_highest_filled_state_percent": {"O 2p": 74, "Bi 6s": 20, "V 3d": 3, "the rest": 3}, "shares_of_the_lowest_empty_state_percent": {"V 3d": 72, "Bi 6p": 18, "O 2p": 8, "the rest": 2}, "other_spins_edge_below_the_valence_band_top_eV": 0.01, "other_spins_edge_above_the_conduction_band_bottom_eV": 0.0, "top_and_bottom_have_opposite_spins": true}, "structure": {"cell": {"a": 6.415, "b": 10.296, "c": 10.304}, "sites": [["Gd", "2a", 0, 0, 0], ["Bi", "2c", 0.5, 0, 0.5], ["Bi", "4k", 0.25, 0.25, 0.2486], ["V", "2b", 0, 0.5, 0], ["V", "2d", 0, 0, 0.5], ["V", "4k", 0.25, 0.25, 0.7529], ["O", "8l", 0.081, 0.1585, 0.8435], ["O", "8l", 0.081, 0.3407, 0.6616], ["O", "8l", 0.1696, 0.0908, 0.4093], ["O", "8l", 0.1722, 0.4103, 0.0897]], "relaxed_in": "r²SCAN", "starting_structure": "a guess, made by putting other elements into another crystal's structure, and relaxing or resizing it with learned potentials"}, "ground_state": {"method": "r²SCAN", "program": "our DFT code", "energy_above_hull_meV_per_atom": 2, "magnetic_order": "ferromagnetic", "kind_of_order_is_decided_in_this_method": false}, "notes_on_the_results": {"notes": ["The remaining notes are on the crystal's structure and ground state.", "The magnetic order is undecided, since the lowest states are too close to rank with confidence.", "Without spin–orbit coupling, a wide gap in r²SCAN of an oxide of Bi is typically within about 10% of the measured edge of absorption."]}, "run_times": {"this_property": ["Our DFT code, r²SCAN single point with density of states (24 atoms, 75 k-points, 600-point k-mesh for the density of states, spin-polarised): 4.5 min on 16 vCPUs (Intel Xeon)."]}}